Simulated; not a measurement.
{"formula": "Sr3Pd2O6", "space_group": "C2/c", "property": "effective masses", "method": {"name": "r²SCAN without spin–orbit coupling or phonons, as the bare bands' conductivity masses, averaged over each edge's carriers at 300 K", "program": "The DFT code and BoltzTraP2 26.3.1"}, "notes": ["A carrier's mass is the harmonic mean over directions.", "The distance to the next band is the least at one k-point, among the states within 0.1 eV of the edge.", "Values are capped at 50 mₑ. A heavier mass is only rough, and the interpolation's noise can make it far too light.", "The remaining notes are on the crystal's structure and ground state.", "In our tests on compounds of Rh, Ir, Pd, Pt or Au with oxygen or a halogen, the gap in r²SCAN was typically 30 to 50% narrower than HSE06's, which may itself be too wide."], "caution": "Some of these results are doubtful; see the notes after them.", "values": {"electron_mass_mₑ": 8.2, "electron_masses_by_direction_mₑ": {"at 11° from the normal to the ab plane": 3.8, "at 11° from a": 11, "along b": "over 50"}, "electron_density_of_states_mass_mₑ": 13, "effective_density_of_conduction_states_at_300_K_per_cm3": 1.2e+21, "conduction_bottom_at": "Γ", "distance_to_the_next_conduction_band_eV": 0.0, "hole_mass_mₑ": 7.6, "hole_masses_by_direction_mₑ": {"at 2° from [101]": 4.0, "at 21° from [10−1]": 14, "along b": 15}, "hole_density_of_states_mass_mₑ": 7.4, "effective_density_of_valence_states_at_300_K_per_cm3": 5e+20, "valence_top_at": "Γ", "distance_to_the_next_valence_band_eV": 0.06}, "structure": {"cell": {"a": 9.382, "b": 9.823, "c": 6.738, "beta": 90.57}, "sites": [["Sr", "4e", 0, 0.0964, 0.25], ["Sr", "8f", 0.1849, 0.4254, 0.3735], ["Pd", "4c", 0.25, 0.25, 0], ["Pd", "4e", 0, 0.6836, 0.25], ["O", "8f", 0.0555, 0.331, 0.0436], ["O", "8f", 0.1532, 0.07, 0.933], ["O", "8f", 0.2168, 0.3158, 0.7187]], "relaxed_in": "r²SCAN", "starting_structure": "a guess, made by putting other elements into another crystal's structure, and relaxing or resizing it with learned potentials"}, "ground_state": {"method": "r²SCAN", "program": "dft", "energy_above_hull_meV_per_atom": 0, "magnetic_order": "none"}, "notes_on_the_results": {"notes": ["Electrons, whose edge lies at Γ: 3.83 mₑ at 11° from the normal to the ab plane, 11.3 at 11° from a and 59 along b, with a harmonic mean of 8.18. Their density-of-states mass, with all bands and valleys, is 13.3 mₑ. At the edge's own wavevector, the next band lies 0.05 eV higher. Among the states within 0.1 eV of the edge, that vertical distance falls to zero.", "The gap of these bands, 1.80 eV, is well under HSE06's with spin–orbit coupling, 3.19, so their edges may be other states than the real ones, or have other shapes."], "on_the_method": {"known_error": "We have no test on bands as narrow as its electrons' and holes', whose masses depend strongly on the functional, and whose real carriers often hop as small polarons."}}, "run_times": {"this_property": ["r²SCAN single point with band energies, 5 runs (22 atoms, 32 k-points): from 12 s (bands at 55 k-points) to 44 s (bands at 320 k-points) on 16 vCPUs (AMD EPYC), summing to 2.3 min.", "r²SCAN single point with band energies (22 atoms, 32 k-points, bands at 1 k-point): 11 s on 4 vCPUs (AMD EPYC).", "BoltzTraP2, band interpolation and Boltzmann transport (22 atoms, 10 bands, 504 irreducible k-points): 10 s on 4 vCPUs (Intel Xeon).", "Together these used 38 vCPU-minutes."]}}